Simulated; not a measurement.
{"material": "I4₁/amd HfSiO₄(100) on R-3m CuInO₂(01-12)", "family": "junctions of semiconductors and insulators", "design": {"substrate": "CuInO2", "film": "HfSiO4", "fit": 1}, "method": "One abrupt interface between two stoichiometric slabs in vacuum, at 0 K, with the film strained to the substrate. Indices are on the axes of each space group's standard setting. Each crystal was relaxed beforehand in r²SCAN+rVV10 in VASP. The learned potential PET-MAD ranked its faces and endings, and with D3 chose the arrangement, and but for magnetic metals and some other magnets set the film's thinning and inner displacements and each slab's far face, which DFT holds as they are. r²SCAN+rVV10 in our DFT code (PAW, 480 eV, dipole correction) relaxed up to 6 Å on each side of the interface, and the same atoms of each slab alone, for up to three pairs of endings. The values are those of the pair with the highest work of separation less the cost of its two cuts, which is the potential's less what the bare slabs gain in DFT. Band edges are those of the unstrained bulk crystals in HSE06, plus any spin–orbit shift from r²SCAN in VASP, lined up by the atoms' potentials in each slab's middle, and followed to the interface along any field there.", "check_against_measurements": {"summary": "The valence offsets were compared with published measurements on 103 pairs, whatever face was measured, and the conduction offsets on 40, many of them derived from measured gaps. They were 0.91 and 0.93 eV off (root mean square). Half of the valence offsets were within 0.38 eV, but 19 missed by over 1 eV, and the worst by 3.9 eV. Sorted afterwards, those with a face that is said to be made neutral by a partly filled plane, or with a warning of a field, did no better than predicting no change, and those with a gap of over 6 eV were about 1.2 eV off. The work and the dipole are unchecked. About a fifth of the library was added after this comparison: most of its magnets, ordered alloys and semimetals, every crystal of over 24 atoms, and those with Pr, Nd or a noble gas.", "properties": {"valence offset": {"bar": "missed, with a mean error in a change of 0.92 eV, against a bar of 0.35 and 1.76 for predicting no change", "least_change_taken_as_resolved": "0.95 eV"}, "conduction offset": {"bar": "missed, with a mean error in a change of 0.70 eV, against a bar of 0.35 and 1.42 for predicting no change", "least_change_taken_as_resolved": "0.95 eV"}}}, "known_limit": "Our DFT code often warns that a k-mesh, which is shifted off Γ, lacks the crystal's symmetry. For 107 bulk crystals with that warning, the HSE06 gaps were within 0.1 eV of VASP's. Its effect on the slabs is untested.", "warnings": ["Nothing tests how far the two crystals would react in time, or whether this interface could be grown. Other faces, endings or oxygen contents can give very different values."], "substrate": {"formula": "CuInO2", "space_group": "R-3m", "lattice_lengths_A": [3.299, 3.299, 17.358], "face": "(01-12)", "cells_in_the_ending": 1, "outer_planes_before_relaxing": "O, CuIn at 0.6 Å, O at 1.1 Å, O at 2.7 Å", "on_the_relaxed_bare_face": "each element's outermost atom lies at a depth of 0.0 Å for O, 0.6 Å for Cu and 0.6 Å for In", "hse06_gap_eV": 1.69, "r2scan_rvv10_gap_without_spin_orbit_coupling_eV": 0.66, "spin_orbit_coupling_included": true, "bare_ionisation_energy_eV": 5.67, "bare_electron_affinity_eV": 3.98}, "film": {"formula": "HfSiO4", "space_group": "I4_1/amd", "lattice_lengths_A": [6.557, 6.557, 5.963], "face": "(100)", "cells_in_the_ending": 1, "outer_planes_before_relaxing": "O₂, Hf₂Si₂O₄ at 1.2 Å, O₂ at 2.4 Å", "on_the_relaxed_bare_face": "each element's outermost atom lies at a depth of 0.0 Å for O, 1.0 Å for Si and 1.2 Å for Hf", "note": "The lattice lengths are the unstrained crystal's, and the bare levels the strained film's.", "hse06_gap_eV": 7.29, "r2scan_rvv10_gap_without_spin_orbit_coupling_eV": 6.06, "spin_orbit_coupling_included": true, "bare_ionisation_energy_eV": 9.08, "bare_electron_affinity_eV": 1.79}, "fit": "1 cell of HfSiO₄(100) on 2 of CuInO₂(01-12), with [001] along [01-1-1], in 40.2 Å² and 144 atoms; the film is strained by +2.2% and +0.6% in the plane and −0.7% along its normal", "values": {"valence_offset_eV": -2.23, "conduction_offset_eV": 3.38, "work_of_separation_J_per_m2": 1.45, "shortest_distance_across_A": 2.14, "interface_dipole_eV": 1.19, "alignment": "straddling (type I), with the lower conduction edge in CuInO₂ and the higher valence edge in CuInO₂"}, "standard_errors": {}, "definitions": {"valence_offset_eV": "The film's valence edge less the substrate's.", "conduction_offset_eV": "The film's conduction edge less the substrate's.", "work_of_separation_J_per_m2": "The energy to part the interface into two relaxed slabs, with the film still strained.", "shortest_distance_across_A": "The shortest distance between an atom of the substrate and one of the film.", "interface_dipole_eV": "How far joining raises the film's levels against the substrate's, from where a common vacuum level puts them."}, "search": ["the learned potential PET-MAD, with D3's dispersion, relaxed 32 placings, and has a work of separation of 1.45 J/m² for this one", "CuInO₂ ends, before relaxing and in one cell of its face, in O, CuIn at 0.6 Å, O at 1.1 Å, O at 2.7 Å", "HfSiO₄ ends, before relaxing and in one cell of its face, in O₂, Hf₂Si₂O₄ at 1.2 Å, O₂ at 2.4 Å"], "other_endings": [], "bonding": "shortest distance across 2.14 Å (Hf–O, the film's atom first); contacts within 1.17 times their covalent radii and 0.7 Å of both atoms' shortest: Hf–O 5.0 per nm² at 2.14–2.24 Å, O–In 5.0 per nm² at 2.15–2.27 Å", "structure": {"cell_A": [[0.0, 6.091, 0.0], [-6.599, 0.0, 0.0], [0.0, 0.0, 56.0]], "symbols": "O Cu In O O Cu In O O Cu In O O Cu In O O Cu In O O Cu In O O Cu In O O Cu In O O Cu In O O Cu In O O Cu In O O Cu In O O Cu In O O Cu In O O Cu In O O Cu In O O Cu In O O Cu In O O O Hf Hf Si Si O O O O O O O O Hf Hf Si Si O O O O O O O O Hf Hf Si Si O O O O O O O O Hf Hf Si Si O O O O O O O O Hf Hf Si Si O O O O O O O O Hf Hf Si Si O O O O O O", "substrate_atoms": 72, "positions_from_the_learned_potential_A": [[-0.0, 0.64, 6.7], [-6.6, 5.0, 7.3], [-1.65, 1.77, 7.3], [-6.6, 3.21, 7.73], [-1.65, 1.6, 9.45], [-1.65, 5.95, 10.01], [-0.0, 2.92, 9.91], [-1.65, 4.2, 10.51], [-0.0, 2.47, 12.06], [-0.0, 0.73, 12.63], [-1.65, 3.78, 12.63], [-0.0, 5.08, 13.21], [-1.65, 3.36, 14.78], [-1.65, 1.62, 15.35], [-0.0, 4.67, 15.35], [-1.65, 5.98, 15.92], [-0.0, 4.26, 17.49], [-0.0, 2.52, 18.06], [-1.65, 5.56, 18.06], [-0.0, 0.78, 18.63], [-1.65, 5.15, 20.2], [-1.65, 3.41, 20.78], [-0.0, 0.37, 20.78], [-1.65, 1.67, 21.35], [-0.0, 6.04, 22.92], [-0.0, 4.3, 23.49], [-1.65, 1.26, 23.49], [-3.3, 2.57, 24.06], [-1.66, 0.82, 25.61], [-1.64, 5.21, 26.34], [-0.02, 2.14, 26.19], [-1.61, 3.46, 26.89], [-0.07, 1.5, 28.23], [-3.02, 5.98, 28.73], [-1.57, 2.85, 29.07], [-2.69, 4.51, 29.79], [-3.3, 0.64, 6.7], [-3.3, 5.0, 7.3], [-4.95, 1.77, 7.3], [-3.3, 3.21, 7.73], [-4.95, 1.6, 9.45], [-4.95, 5.95, 10.01], [-3.3, 2.92, 9.91], [-4.95, 4.2, 10.51], [-3.3, 2.47, 12.06], [-3.3, 0.73, 12.63], [-4.95, 3.78, 12.63], [-3.3, 5.08, 13.21], [-4.95, 3.36, 14.78], [-4.95, 1.62, 15.35], [-3.3, 4.67, 15.35], [-4.95, 5.98, 15.92], [-3.3, 4.26, 17.49], [-3.3, 2.52, 18.06], [-4.95, 5.56, 18.06], [-3.3, 0.78, 18.63], [-4.95, 5.15, 20.2], [-4.95, 3.41, 20.78], [-3.3, 0.37, 20.78], [-4.95, 1.67, 21.35], [-3.3, 6.04, 22.92], [-3.3, 4.3, 23.49], [-4.95, 1.26, 23.49], [-6.6, 2.57, 24.06], [-4.94, 0.84, 25.62], [-4.96, 5.21, 26.31], [-3.28, 2.21, 26.17], [-4.96, 3.45, 26.82], [-3.3, 1.67, 28.21], [-6.47, 5.8, 28.78], [-4.96, 2.69, 28.89], [-6.25, 4.15, 29.67], [-5.9, 4.05, 49.3], [-2.6, 5.02, 49.3], [-2.6, 0.62, 48.09], [-5.9, 2.35, 48.09], [-5.9, 5.28, 48.25], [-2.6, 3.79, 48.25], [-0.5, 0.34, 48.26], [-1.41, 2.64, 48.26], [-4.71, 0.34, 48.26], [-3.8, 2.64, 48.26], [-2.6, 4.81, 46.91], [-5.91, 4.26, 46.91], [-2.61, 1.13, 46.08], [-5.9, 1.85, 46.08], [-5.9, 3.79, 44.88], [-2.6, 5.28, 44.88], [-2.61, 2.25, 44.88], [-5.9, 0.73, 44.88], [-3.82, 3.34, 44.88], [-4.69, 5.73, 44.88], [-1.38, 3.33, 44.88], [-0.53, 5.74, 44.88], [-5.88, 1.82, 43.67], [-2.63, 1.16, 43.67], [-5.93, 4.21, 42.83], [-2.58, 4.86, 42.83], [-2.6, 0.72, 41.62], [-5.91, 2.26, 41.62], [-5.9, 5.31, 41.62], [-2.61, 3.77, 41.62], [-0.51, 0.31, 41.62], [-1.4, 2.68, 41.62], [-4.67, 0.29, 41.62], [-3.84, 2.69, 41.62], [-2.59, 4.86, 40.41], [-5.92, 4.21, 40.41], [-2.63, 1.16, 39.57], [-5.88, 1.82, 39.57], [-5.9, 3.77, 38.37], [-2.61, 5.3, 38.37], [-2.6, 2.26, 38.36], [-5.91, 0.72, 38.37], [-3.81, 3.35, 38.37], [-4.7, 5.72, 38.36], [-1.37, 3.34, 38.37], [-0.54, 5.74, 38.37], [-5.88, 1.82, 37.16], [-2.63, 1.16, 37.16], [-5.93, 4.21, 36.32], [-2.58, 4.86, 36.32], [-2.6, 0.72, 35.12], [-5.9, 2.26, 35.13], [-5.9, 5.32, 35.13], [-2.6, 3.78, 35.1], [-0.52, 0.31, 35.12], [-1.39, 2.68, 35.09], [-4.68, 0.3, 35.12], [-3.82, 2.7, 35.1], [-2.6, 4.88, 33.89], [-5.89, 4.24, 33.9], [-2.62, 1.13, 33.05], [-5.9, 1.81, 33.09], [-5.88, 3.81, 31.88], [-2.56, 5.28, 31.81], [-2.56, 2.29, 31.93], [-5.84, 0.75, 31.86], [-3.8, 3.36, 31.93], [-4.64, 5.73, 31.77], [-1.35, 3.4, 31.96], [-0.48, 5.76, 31.81], [-5.75, 1.9, 30.72], [-2.36, 1.39, 30.61]], "relaxed_positions_A": [[-0.0, 0.64, 6.7], [-6.6, 5.0, 7.3], [-1.65, 1.77, 7.3], [-6.6, 3.21, 7.73], [-1.65, 1.6, 9.45], [-1.65, 5.95, 10.01], [-0.0, 2.92, 9.91], [-1.65, 4.2, 10.51], [0.0, 2.47, 12.06], [0.0, 0.73, 12.63], [-1.65, 3.78, 12.63], [0.0, 5.08, 13.21], [-1.65, 3.36, 14.78], [-1.65, 1.62, 15.35], [0.0, 4.67, 15.35], [-1.65, 5.98, 15.92], [0.0, 4.26, 17.49], [0.0, 2.52, 18.06], [-1.65, 5.56, 18.06], [0.0, 0.78, 18.63], [-1.65, 5.15, 20.2], [-1.65, 3.41, 20.78], [0.0, 0.37, 20.78], [-1.65, 1.67, 21.35], [0.0, 6.04, 22.92], [0.0, 4.3, 23.49], [-1.65, 1.26, 23.49], [-3.3, 2.57, 24.06], [-1.67, 0.84, 25.62], [-1.65, 5.23, 26.34], [-0.02, 2.15, 26.18], [-1.62, 3.47, 26.9], [-0.07, 1.52, 28.24], [-3.01, 6.0, 28.76], [-1.57, 2.86, 29.06], [-2.67, 4.52, 29.81], [-3.3, 0.64, 6.7], [-3.3, 5.0, 7.3], [-4.95, 1.77, 7.3], [-3.3, 3.21, 7.73], [-4.95, 1.6, 9.45], [-4.95, 5.95, 10.01], [-3.3, 2.92, 9.91], [-4.95, 4.2, 10.51], [-3.3, 2.47, 12.06], [-3.3, 0.73, 12.63], [-4.95, 3.78, 12.63], [-3.3, 5.08, 13.21], [-4.95, 3.36, 14.78], [-4.95, 1.62, 15.35], [-3.3, 4.67, 15.35], [-4.95, 5.98, 15.92], [-3.3, 4.26, 17.49], [-3.3, 2.52, 18.06], [-4.95, 5.56, 18.06], [-3.3, 0.78, 18.63], [-4.95, 5.15, 20.2], [-4.95, 3.41, 20.78], [-3.3, 0.37, 20.78], [-4.95, 1.67, 21.35], [-3.3, 6.04, 22.92], [-3.3, 4.3, 23.49], [-4.95, 1.26, 23.49], [-6.6, 2.57, 24.06], [-4.94, 0.85, 25.63], [-4.96, 5.23, 26.31], [-3.28, 2.22, 26.17], [-4.97, 3.46, 26.83], [-3.3, 1.68, 28.22], [-6.48, 5.82, 28.8], [-4.97, 2.71, 28.88], [-6.24, 4.17, 29.69], [-5.89, 4.07, 49.31], [-2.59, 5.03, 49.31], [-2.59, 0.64, 48.1], [-5.9, 2.36, 48.1], [-5.89, 5.29, 48.26], [-2.6, 3.8, 48.26], [-0.49, 0.35, 48.27], [-1.4, 2.65, 48.27], [-4.7, 0.35, 48.27], [-3.79, 2.65, 48.27], [-2.6, 4.82, 46.92], [-5.9, 4.28, 46.92], [-2.6, 1.14, 46.09], [-5.89, 1.86, 46.09], [-5.9, 3.8, 44.89], [-2.6, 5.29, 44.89], [-2.6, 2.26, 44.89], [-5.89, 0.74, 44.89], [-3.81, 3.35, 44.89], [-4.68, 5.74, 44.88], [-1.38, 3.34, 44.88], [-0.52, 5.76, 44.89], [-5.88, 1.83, 43.68], [-2.62, 1.17, 43.68], [-5.92, 4.22, 42.84], [-2.57, 4.87, 42.84], [-2.59, 0.73, 41.63], [-5.9, 2.27, 41.63], [-5.89, 5.32, 41.63], [-2.6, 3.78, 41.63], [-0.5, 0.32, 41.63], [-1.39, 2.69, 41.63], [-4.66, 0.3, 41.63], [-3.83, 2.7, 41.63], [-2.58, 4.88, 40.42], [-5.92, 4.22, 40.42], [-2.62, 1.18, 39.58], [-5.87, 1.83, 39.58], [-5.89, 3.78, 38.37], [-2.6, 5.31, 38.37], [-2.59, 2.27, 38.37], [-5.9, 0.73, 38.37], [-3.8, 3.36, 38.37], [-4.69, 5.73, 38.37], [-1.36, 3.35, 38.37], [-0.53, 5.75, 38.38], [-5.88, 1.83, 37.17], [-2.62, 1.17, 37.17], [-5.92, 4.22, 36.33], [-2.57, 4.87, 36.33], [-2.59, 0.73, 35.12], [-5.89, 2.28, 35.13], [-5.9, 5.33, 35.13], [-2.59, 3.79, 35.1], [-0.51, 0.32, 35.13], [-1.38, 2.7, 35.1], [-4.67, 0.31, 35.14], [-3.81, 2.71, 35.11], [-2.58, 4.9, 33.9], [-5.88, 4.25, 33.91], [-2.61, 1.15, 33.07], [-5.88, 1.82, 33.1], [-5.86, 3.82, 31.87], [-2.54, 5.3, 31.8], [-2.54, 2.31, 31.95], [-5.82, 0.76, 31.86], [-3.78, 3.38, 31.96], [-4.62, 5.74, 31.78], [-1.33, 3.42, 31.99], [-0.46, 5.78, 31.82], [-5.72, 1.92, 30.73], [-2.34, 1.41, 30.63]], "largest_force_eV_per_A": 0.01}, "run_times": ["structure search with the learned potential PET-MAD and D3 (144 atoms): 342 s on 16 vCPUs (Intel Xeon).", "r²SCAN+rVV10 potentials and edges of a bulk crystal in our DFT code, 2 runs (4 to 12 atoms): 5 to 7 s each on 16 vCPUs (AMD EPYC).", "HSE06 band edges of a bulk crystal in our DFT code, 2 runs (4 to 12 atoms): 9 to 29 s each on 16 vCPUs (AMD EPYC, Intel Xeon).", "r²SCAN+rVV10 relaxation of a slab in our DFT code, 3 runs (72 to 144 atoms): 81 to 1,317 s each on 16 vCPUs (AMD EPYC, Intel Xeon).", "r²SCAN+rVV10 single point of a slab in our DFT code, 3 runs (72 to 144 atoms): 39 to 193 s each on 16 vCPUs (AMD EPYC, Intel Xeon)."]}